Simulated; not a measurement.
{"reaction": "TaF5 + SiCl4 → TaClF4 + SiCl3F", "what": "Exchange of ligands in the gas: F on Ta changes places with Cl on the Si of SiCl4.", "about": "One reaction of two uncharged molecules in the gas. The first is a precursor for atomic layer or chemical vapour deposition, a fragment of one or the product of its earlier exchanges, and the other a co-reactant, etchant, by-product or radical that it may meet. Such reactions run where doses overlap, and are only analogues of those on a surface. The reaction was listed by rule, so the same pair may react faster in another way, and its molecules may never have been made. Each is taken as a monomer, though some, such as BH3 and many of Al's, dimerise. Formulas show which atoms are joined, and no multiple bonds.", "method": {"program": "PySCF 2.15.1, in Gaussian basis sets with density fitting. Elements beyond Kr have scalar-relativistic core potentials, and lighter ones no relativity.", "search": "The learned potential OrbMol-v2 searched each molecule's shapes, conformers and spins. It sought the path from random guesses with the bonds half made, and by drawing the free molecules together, and followed each saddle down on both sides. Isomers of one complex are taken to interconvert freely.", "structures": "The lowest few forms of each molecule and the lowest path's saddles were relaxed in ωB97X-D3(BJ), in def2-TZVP with def2-SVP on C and H. So were that path's intermediates, and the reactants' complex and the deepest one where the potential binds them by over 34 kJ/mol, in one whole spin. That functional also gave the harmonic vibrations (by finite differences), the dipoles, the Mayer bond orders and the Hirshfeld charges, whose free atoms are spherical, spin-restricted Hartree–Fock ones.", "energies": "Single points on those structures in def2-TZVPD, with no counterpoise correction. ωB97M-V is the main method, and each molecule has the spin that is lowest in it. Open shells are unrestricted, and so is a singlet saddle, pair's complex or molecule with a partly filled d shell, where ωB97X-D3(BJ) finds that lower. Those states were tested for stability only in that functional, from which the others start. The d⁰ molecules of Cr, Ru and Os were tested too, unless a doubt says otherwise, but are taken as open shells only where all four functionals prefer that by 8 kJ/mol or more, since exact exchange favours it. Other singlet molecules are restricted and untested. r²SCAN has no exact exchange, and usually puts barriers too low. Spin–orbit coupling is left out, but for the levels of free O, OH and halogen atoms, which are from separate first-order PBE0 runs in our DFT code.", "CCSD(T)": "On restricted Hartree–Fock orbitals with a frozen core, in def2-TZVPP, plus MP2's change on going to def2-QZVPP. It isn't extrapolated to a complete basis. Transition metals' outer s and p shells, and the d shells of Ga to Br and In to I, are correlated in these valence bases with no counterpoise correction, which overbinds their saddles and complexes (by up to 26 kJ/mol, or 39%, in a few tests in MP2).", "thermal_terms": "Ideal gases at 1 bar, of rigid rotors with unscaled harmonic vibrations, each in one conformer. The entropy of modes under about 100 cm⁻¹ is damped by Grimme's formula. All the methods share these terms.", "rates": "Transition-state theory from the free reactants over each saddle, with Eckart's tunnelling. That is in series with their meeting, as hard spheres 5 Å across, and with the products' parting, by detailed balance with such a meeting (or for a single product, with its falling apart at kT/h). They're forward rates, in the limit of high pressure, with any complex in a steady state. An error of 10 kJ/mol changes one eightfold at 300 °C. The shared entropies' error can be tenfold too, and isn't in the spread."}, "known_errors": ["Against measurements on small molecules, ωB97M-V missed three of our five marks. Its reaction enthalpies are off by 7 kJ/mol on average (8%) in 27 cases with no transition metal, which passed, and by 20 (24%) in 14 with one, which missed. Its 16 rates of abstraction are off threefold on average, which passed. Its 12 other rates are off twentyfold, and their changes between like cases by 106%, which missed. The worst are its only two of transition metals: Ti(NMe2)4 with NH3 is ten million times too slow, for no known reason, and Fe(CO)4 with H2, which changes spin, 20,000 times too fast. Its 20 activation energies are off by 7 kJ/mol (42%), which missed. In that order CCSD(T), which lacks that Ti case, is off by 6%, 16%, elevenfold, eightfold and 21%. Four more cases have no calculated rate. Nearly all the rates are of silanes and germanes, and none is of Mo, W, Ru, Rh or Ir, nor of an exchange between centres, a silylation, an addition to an oxo or a transfer of O.", "In 47 random cases with a rate, most of them small, a separate search from other random starts gave one over ten times higher in 1 (2%), by 300,000 times, and over ten times lower in 2.", "DFT refines only the potential's lowest saddle for a stage, unless that fails. "], "molecules": {"TaF5": {"spin": "singlet", "reacting_bonds": ["Ta–F 1.85 Å, order 1.07"], "charges_e": ["Ta +1.04"], "dipole_D": 0.01, "symmetry_number": 6}, "SiCl4": {"spin": "singlet", "reacting_bonds": ["Si–Cl 2.02 Å, order 1.25"], "charges_e": ["Si +0.34"], "dipole_D": 0.01, "symmetry_number": 12}, "TaClF4": {"spin": "singlet", "reacting_bonds": ["Ta–Cl 2.27 Å, order 1.19"], "charges_e": ["Ta +0.93"], "dipole_D": 0.63, "symmetry_number": 2}, "SiCl3F": {"spin": "singlet", "reacting_bonds": ["Si–F 1.58 Å, order 1.18"], "charges_e": ["Si +0.42"], "dipole_D": 0.54, "symmetry_number": 3}}, "reaction_enthalpy_at_298_K_kJ_mol": {"ωB97M-V": -19.7, "PW6B95-D3(BJ)": -22.8, "PBE0-D3(BJ)": -18.6, "r²SCAN-D4": -22.7, "CCSD(T)": -23.8, "range": "5.2 kJ/mol, 24% of their mean size", "signs": "agree"}, "of_which_zero_point_kJ_mol": 1.0, "reaction_entropy_at_298_K_J_mol_K": 19.1, "ωB97M-V_reaction_free_energy_at_1_bar_kJ_mol": {"100 °C": -26.8, "200 °C": -28.6, "300 °C": -30.4, "400 °C": -32.2}, "paths": [{"whole_spin": "singlet", "tries": 192, "path": "The lowest found. A lower one may exist.", "stages": [{"saddle_between": "the reactants' complex and the products' complex, by descents in DFT", "imaginary_mode_cm-1": "90i", "enthalpy_over_the_free_reactants_at_298_K_kJ_mol": {"ωB97M-V": 48.5, "PW6B95-D3(BJ)": 48.4, "PBE0-D3(BJ)": 56.4, "r²SCAN-D4": 51.9, "CCSD(T)": 53.5, "range": "8.0 kJ/mol, 15% of their mean size", "signs": "agree"}, "of_which_zero_point_kJ_mol": 2.6, "entropy_at_298_K_J_mol_K": -165.7, "parting": ["Ta–F 2.11 Å, order 0.41", "Si–Cl 2.38 Å, order 0.61"], "forming": ["Ta–Cl 2.48 Å, order 0.63", "Si–F 1.79 Å, order 0.65"], "charge_on_the_first_reactants_atoms_e": -0.01, "structure_Å": "Ta 0.00 0.00 0.00; F 0.79 -0.38 1.62; F -0.48 0.77 -1.91; F 1.06 -1.20 -0.98; F -1.00 1.45 0.64; F -1.48 -1.11 -0.07; Cl -0.08 1.24 -4.48; Si 0.42 2.10 -2.69; Cl 2.13 3.05 -3.34; Cl 1.66 1.70 -0.70; Cl -0.84 3.56 -2.10"}]}], "rates": {"°C": [100, 200, 300, 400], "log10_rate_constant_cm3_per_molecule_and_s": {"ωB97M-V": [-21.9, -20.4, -19.3, -18.6], "PW6B95-D3(BJ)": [-21.9, -20.4, -19.3, -18.6], "PBE0-D3(BJ)": [-23.1, -21.3, -20.1, -19.2], "r²SCAN-D4": [-22.4, -20.8, -19.7, -18.9], "CCSD(T)": [-22.6, -20.9, -19.8, -19.0], "range": [1.2, 0.9, 0.8, 0.6]}, "ωB97M-V_log10_chance_per_collision": [-12.3, -10.8, -9.8, -9.0], "ωB97M-V_limited_at_300_°C_by": "a saddle", "ωB97M-V_tunnelling_factor_at_the_highest_saddle": [1.0, 1.0, 1.0, 1.0]}, "run_times": ["search over shapes, conformers and spins, with the learned potential OrbMol-v2, 4 runs (5 to 6 atoms): 10 to 25 s each on 4 vCPUs (AMD EPYC, Intel Xeon).", "ωB97X-D3(BJ) relaxations and vibrations, and single points in four functionals, in PySCF, 4 runs (5 to 6 atoms): 98 to 489 s each on 8 vCPUs (AMD EPYC).", "search for a reaction's path, with the learned potential OrbMol-v2, 2 runs (11 atoms): 217 to 290 s each on 16 vCPUs (AMD EPYC, Intel Xeon).", "ωB97X-D3(BJ) saddle search and vibrations, and single points in four functionals, in PySCF (11 atoms): 3,186 s on 16 vCPUs (AMD EPYC).", "CCSD(T) in a triple-zeta basis, and MP2 in that and a quadruple-zeta one, in PySCF (11 atoms): 4,979 s on 32 vCPUs (AMD EPYC).", "CCSD(T) in a triple-zeta basis, and MP2 in that and a quadruple-zeta one, in PySCF, 4 runs (5 to 6 atoms): 164 to 641 s each on 8 vCPUs (AMD EPYC)."]}